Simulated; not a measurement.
{"formula": "Mg2Pt2Sn", "space_group": "Immm", "property": "plasma frequency and Fermi velocity", "method": {"name": "r²SCAN", "program": "The DFT code and BoltzTraP2 26.3.1", "known_error": "In our tests on 28 metals, its plasma frequencies missed the measured ones by 13% in the median and were mostly too high, most of all in the magnets Fe and FeSn, at 1.7 and 2.6 times the measured."}, "notes": ["BoltzTraP2 interpolated the bands from 2432 irreducible k-points. The sums over the Fermi surface are at 300 K, without spin–orbit coupling. The plasma frequency is Drude's, unscreened. All electrons are taken to have one mean free path λ, which isn't calculated. Correlations that make electrons heavier are left out."], "caution": "The crystal's structure or ground state is in some doubt; see the notes after the results.", "values": {"plasma_frequency_eV": 6.25, "rms_fermi_velocity_1e5_m_per_s": 8.77, "resistivity_times_mean_free_path_1e-16_ohm_m2": 11.8, "lowest_plasma_frequency_eV": 4.68, "highest_plasma_frequency_eV": 8.21, "resistivity_times_mean_free_path_along_best_axis_1e-16_ohm_m2": 7.76, "resistivity_times_mean_free_path_along_worst_axis_1e-16_ohm_m2": 19.8}, "structure": {"cell": {"a": 4.367, "b": 5.573, "c": 7.695}, "sites": [["Mg", "4i", 0, 0, 0.3079], ["Pt", "4g", 0, 0.2653, 0], ["Sn", "2b", 0, 0.5, 0.5]], "relaxed_in": "r²SCAN", "starting_structure": "a guess, made by putting other elements into a known structure and scaling its cell"}, "ground_state": {"method": "r²SCAN", "program": "dft", "energy_above_hull_meV_per_atom": 114, "magnetic_order": "none"}, "notes_on_the_results": {"notes": ["The plasma frequency is 8.21 eV along a, 5.29 along c and 4.68 along b, with a root mean square of 6.25. On their own k-mesh, these sums have 0.36 states per eV and atom at the Fermi level.", "The resistivity times λ is 7.76 × 10⁻¹⁶ Ω m² along a, 13.5 along c and 19.8 along b, with a harmonic mean of 11.8.", "The remaining notes are on the crystal's structure and ground state.", "Another structure of this formula, one from our own calculations in space group P3m1, lies 91 meV per atom below the crystal."]}, "run_times": {"this_property": ["r²SCAN single point with band energies, 5 runs (5 atoms, 576 k-points): from 13 s (bands at 132 k-points) to 18 s (bands at 320 k-points) on 4 vCPUs (AMD EPYC), summing to 80 s.", "r²SCAN single point with band energies, 2 runs (5 atoms, 576 k-points): 9 s (bands at 1,024 k-points) and 20 s (bands at 2,432 k-points) on 16 vCPUs.", "BoltzTraP2, band interpolation and Boltzmann transport, 4 runs (5 atoms, 3 bands): from 8 s (132 irreducible k-points) to 42 s (2,432 irreducible k-points) on 4 vCPUs (AMD EPYC), summing to 71 s.", "Together these used 18 vCPU-minutes."]}}